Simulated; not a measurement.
{"material": "I4₁md NbP(101) on Pna2₁ BiInO₃(010)", "family": "metals on semiconductors and insulators", "design": {"substrate": "BiInO3", "film": "NbP", "fit": 1}, "method": "One abrupt interface between two stoichiometric slabs in vacuum, at 0 K, with the film strained to the substrate. Indices are on the axes of each space group's standard setting. Each crystal was relaxed beforehand in r²SCAN+rVV10 in VASP. The learned potential PET-MAD ranked its faces and endings, and with D3 chose the arrangement, and but for magnetic metals and some other magnets set the film's thinning and inner displacements and each slab's far face, which DFT holds as they are. r²SCAN+rVV10 in our DFT code (PAW, 480 eV, dipole correction) relaxed up to 6 Å on each side of the interface, and the same atoms of each slab alone, for up to three pairs of endings. The values are those of the pair with the highest work of separation less the cost of its two cuts, which is the potential's less what the bare slabs gain in DFT. Band edges are those of the unstrained bulk crystals in HSE06, plus any spin–orbit shift, lined up by the atoms' potentials in each slab's middle, and followed to the interface along any field there. The spin–orbit shifts of BiInO₃ are HSE06's own, on that build. They're how far the whole zone's edges move, against the mean potential, when the coupling is turned on.", "check_against_measurements": {"summary": "The barriers were compared with published measurements on 249 pairs, whatever face was measured and with a pair's two barriers related by its measured gap, and were 0.45 eV off for electrons and 0.53 for holes (root mean square), with the largest misses on wide gaps. Their differences between two substrates under one metal beat predicting none, though for electrons only narrowly without the gaps of over 5 eV, but those between two metals on one substrate didn't: they were 0.44 eV off against 0.38, though 70% of those measured at 0.2 eV or more had the right sign. The works were compared with those of 62 pairs, mostly from liquid drops on ceramics or glass and then raised by 28% (the median by which the solid metals' calculated surface energies exceed their liquids' measured surface tensions), and were 0.76 J/m² too high on average, most of all on nitrides, SiC and diamond, and their differences were worse than predicting none (1.04 against 0.54 J/m²). The dipole is unchecked. Where two metals' barriers were calculated to differ by 0.65 eV or more, the measured difference was typically a third of that, so a ranking of metals is the calculation's, and may not hold in real contacts. The 25 electron barriers that were calculated at 0.6 eV or less, with 1.5 eV or more for holes, were 0.5 eV too low on average. About a fifth of the library was added after this comparison: most of its magnets, ordered alloys and semimetals, every crystal of over 24 atoms, and those with Pr, Nd or a noble gas. Eleven electron barriers with those metals, seven of them Cr's, were then 0.77 eV off, or 0.43 without Cr on BN, which was 2.2 eV too low. Three more were stopped unfinished.", "properties": {"electron barrier": {"bar": "missed, with an error in a change of substrate of 0.63 eV, against a bar of 0.40 and 1.31 for predicting no change", "least_change_taken_as_resolved": "0.65 eV"}, "hole barrier": {"bar": "missed, with an error in a change of substrate of 0.80 eV, against a bar of 0.40 and 1.71 for predicting no change", "least_change_taken_as_resolved": "0.8 eV"}}, "failed": {"a barrier's change between two metals on one substrate": "an error of 0.44 eV, against a bar of 0.40 and 0.38 for predicting no change", "work of separation": "an error in a change of 1.04 J/m², against a bar of 0.45 and 0.54 for predicting no change"}}, "known_limit": "Against measurements of liquid metals on crystals with a gap, this method's works of separation did worse than predicting no change. They are those of ideal, clean faces, and can be many times the measured ones, above all on diamond, SiC and nitrides.", "warnings": ["Nothing tests how far the two crystals would react in time, or whether this interface could be grown. Other faces, endings or oxygen contents can give very different values."], "caution": "Some of these results are doubtful; see the notes after them.", "substrate": {"formula": "BiInO3", "space_group": "Pna2_1", "lattice_lengths_A": [5.972, 5.618, 8.322], "face": "(010)", "cells_in_the_ending": 1, "outer_planes_before_relaxing": "O₂, O at 0.5 Å, Bi₂In₂ at 1.1 Å, O₂ at 1.9 Å", "on_the_relaxed_bare_face": "each element's outermost atom lies at a depth of 0.0 Å for O, 0.7 Å for Bi and 1.1 Å for In", "hse06_gap_eV": 3.68, "r2scan_rvv10_gap_without_spin_orbit_coupling_eV": 3.42, "spin_orbit_coupling_included": true, "bare_ionisation_energy_eV": 6.66, "bare_electron_affinity_eV": 2.98}, "film": {"formula": "NbP", "space_group": "I4_1md", "lattice_lengths_A": [3.334, 3.334, 11.399], "face": "(101)", "cells_in_the_ending": 1, "outer_planes_before_relaxing": "P, Nb at 0.5 Å, Nb at 1.3 Å, P at 2.4 Å", "on_the_relaxed_bare_face": "each element's outermost atom lies at a depth of 0.0 Å for P and 0.5 Å for Nb", "note": "The lattice lengths are the unstrained crystal's, and the bare levels the strained film's.", "bare_work_function_eV": 4.51}, "fit": "5 cells of NbP(101) on 2 of BiInO₃(010), with [15-1] along [10-1], in 99.4 Å² and 220 atoms; the film is strained by +0.6% and −0.2% in the plane and +0.0% along its normal", "values": {"electron_barrier_eV": 1.06, "hole_barrier_eV": 2.61, "work_of_separation_J_per_m2": 2.5, "shortest_distance_across_A": 1.68, "interface_dipole_eV": 0.47}, "standard_errors": {}, "definitions": {"electron_barrier_eV": "The substrate's conduction edge less the Fermi level.", "hole_barrier_eV": "The Fermi level less the substrate's valence edge.", "work_of_separation_J_per_m2": "The energy to part the interface into two relaxed slabs, with the film still strained.", "shortest_distance_across_A": "The shortest distance between an atom of the substrate and one of the film.", "interface_dipole_eV": "How far joining raises the film's levels against the substrate's, from where a common vacuum level puts them."}, "search": ["the learned potential PET-MAD, with D3's dispersion, relaxed 32 placings of 2 pairs of endings, and has a work of separation of 2.54 J/m² for this one", "BiInO₃ ends, before relaxing and in one cell of its face, in O₂, O at 0.5 Å, Bi₂In₂ at 1.1 Å, O₂ at 1.9 Å", "NbP ends, before relaxing and in one cell of its face, in P, Nb at 0.5 Å, Nb at 1.3 Å, P at 2.4 Å"], "other_endings": null, "bonding": "shortest distance across 1.68 Å (P–O, the film's atom first); contacts within 1.17 times their covalent radii and 0.7 Å of both atoms' shortest: P–O 1.0 per nm² at 1.68 Å, Nb–O 9.1 per nm² at 1.95–2.20 Å, P–In 4.0 per nm² at 2.61–2.86 Å, Nb–Bi 2.0 per nm² at 3.04–3.55 Å", "structure": {"cell_A": [[5.972, 8.322, 0.0], [-5.972, 8.322, 0.0], [0.0, 0.0, 46.08]], "symbols": "O O O Bi In In Bi O O O O O O Bi In In Bi O O O O O O Bi In In Bi O O O O O O Bi In In Bi O O O O O O Bi In In Bi O O O O O O Bi In In Bi O O O O O O Bi In In Bi O O O O O O Bi In In Bi O O O O O O Bi In In Bi O O O O O O Bi In In Bi O O O O O O Bi In In Bi O O O O O O Bi In In Bi O O O O O O Bi In In Bi O O O O O O Bi In In Bi O O O P Nb Nb P P Nb Nb P P Nb Nb P P Nb Nb P P Nb Nb P P Nb Nb P P Nb Nb P P Nb Nb P P Nb Nb P P Nb Nb P P Nb Nb P P Nb Nb P P Nb Nb P P Nb Nb P P Nb Nb P P Nb Nb P P Nb Nb P P Nb Nb P P Nb Nb P P Nb Nb P", "substrate_atoms": 140, "positions_from_the_learned_potential_A": [[4.52, 7.03, 7.05], [-1.73, 10.26, 7.19], [-0.2, 12.65, 7.56], [-2.39, 12.27, 7.75], [0.15, 6.37, 8.11], [0.11, 10.57, 8.16], [-2.91, 8.3, 7.71], [-5.51, 8.57, 8.74], [2.16, 6.23, 8.7], [1.92, 2.89, 8.97], [-1.35, 11.45, 9.64], [-0.85, 14.65, 10.02], [-2.57, 8.58, 9.89], [-0.3, 8.35, 10.79], [-2.99, 10.58, 10.71], [3.04, 6.46, 10.65], [0.4, 4.25, 10.77], [2.68, 4.47, 11.4], [0.99, 2.2, 11.61], [1.3, 7.11, 11.81], [4.21, 7.12, 12.43], [-2.01, 10.54, 12.62], [-0.28, 12.77, 12.88], [-2.64, 12.5, 13.51], [0.0, 6.47, 13.52], [-0.0, 10.63, 13.52], [-3.34, 8.34, 13.53], [-5.69, 8.61, 14.16], [2.01, 6.38, 14.42], [1.76, 2.96, 14.61], [-1.23, 11.28, 15.23], [-0.98, 14.7, 15.43], [-2.71, 8.61, 15.69], [-0.35, 8.34, 16.32], [-2.99, 10.63, 16.33], [2.99, 6.47, 16.33], [0.35, 4.17, 16.34], [2.71, 4.45, 16.97], [0.98, 2.22, 17.23], [1.23, 7.12, 17.42], [4.21, 7.12, 18.04], [-2.01, 10.54, 18.24], [-0.28, 12.77, 18.5], [-2.64, 12.5, 19.13], [0.0, 6.47, 19.14], [-0.0, 10.63, 19.14], [-3.34, 8.34, 19.15], [-5.69, 8.61, 19.78], [2.01, 6.38, 20.04], [1.76, 2.96, 20.23], [-1.21, 11.26, 20.85], [-1.02, 14.75, 21.03], [-2.71, 8.59, 21.35], [-0.33, 8.32, 21.87], [-2.96, 10.61, 21.96], [2.95, 6.57, 21.99], [0.38, 4.17, 21.92], [2.72, 4.48, 22.45], [1.01, 2.2, 22.78], [1.07, 6.96, 22.9], [3.96, 6.66, 23.92], [-2.08, 10.67, 23.88], [-0.39, 12.82, 23.97], [-2.56, 12.78, 24.52], [0.27, 6.5, 24.81], [-0.07, 10.75, 24.59], [-2.92, 8.06, 25.28], [-5.2, 8.65, 25.43], [2.32, 5.3, 26.85], [-3.7, 10.57, 26.81], [-1.45, 7.03, 7.05], [4.24, 10.26, 7.19], [-0.2, 4.33, 7.56], [-2.39, 3.95, 7.75], [0.15, 14.69, 8.11], [0.11, 2.24, 8.16], [3.06, 8.3, 7.71], [0.47, 8.57, 8.74], [-3.81, 6.23, 8.7], [1.92, 11.21, 8.97], [-1.35, 3.12, 9.64], [-0.85, 6.32, 10.02], [3.4, 8.58, 9.89], [5.68, 8.35, 10.79], [2.98, 10.58, 10.71], [-2.94, 6.46, 10.65], [0.4, 12.58, 10.77], [2.68, 12.8, 11.4], [0.99, 10.52, 11.61], [-4.67, 7.11, 11.81], [-1.76, 7.12, 12.43], [3.97, 10.54, 12.62], [-0.28, 4.45, 12.88], [-2.64, 4.17, 13.51], [0.0, 14.79, 13.52], [-0.0, 2.31, 13.52], [2.64, 8.34, 13.53], [0.28, 8.61, 14.16], [-3.97, 6.38, 14.42], [1.76, 11.28, 14.61], [-1.23, 2.96, 15.23], [-0.98, 6.38, 15.43], [3.26, 8.61, 15.69], [5.62, 8.34, 16.32], [2.98, 10.63, 16.33], [-2.98, 6.47, 16.33], [0.35, 12.5, 16.34], [2.71, 12.77, 16.97], [0.98, 10.54, 17.23], [-4.74, 7.12, 17.42], [-1.76, 7.12, 18.04], [3.97, 10.54, 18.24], [-0.28, 4.45, 18.5], [-2.64, 4.17, 19.13], [0.0, 14.79, 19.14], [-0.0, 2.31, 19.14], [2.64, 8.34, 19.15], [0.28, 8.61, 19.78], [-3.97, 6.38, 20.04], [1.76, 11.28, 20.23], [-1.22, 2.91, 20.85], [-1.05, 6.41, 21.03], [3.25, 8.63, 21.33], [5.63, 8.37, 21.85], [2.98, 10.63, 21.98], [-3.01, 6.5, 22.0], [0.37, 12.54, 21.82], [2.74, 12.78, 22.6], [0.94, 10.58, 22.76], [-4.85, 7.05, 22.94], [-1.83, 6.51, 23.96], [4.1, 10.58, 23.76], [-0.08, 4.36, 24.18], [-2.4, 4.31, 24.66], [-0.01, 14.92, 24.67], [0.05, 2.18, 24.65], [2.84, 8.56, 25.55], [-0.68, 8.84, 25.45], [1.73, 14.05, 25.71], [1.72, 10.63, 25.73], [-1.18, 8.8, 39.03], [-5.08, 7.13, 37.82], [-1.73, 7.13, 37.18], [-3.61, 8.8, 36.69], [-0.4, 8.8, 35.8], [-4.04, 7.13, 34.77], [-0.83, 7.13, 33.96], [-2.67, 8.8, 33.44], [0.56, 8.8, 32.64], [-3.11, 7.15, 31.56], [0.11, 7.15, 30.77], [-1.72, 8.82, 30.23], [-4.47, 7.16, 29.38], [-2.15, 7.19, 28.36], [-4.92, 8.91, 27.59], [-0.58, 8.8, 27.13], [-1.18, 12.13, 39.03], [0.89, 2.14, 37.82], [-1.73, 10.46, 37.18], [2.37, 3.8, 36.69], [-0.4, 12.13, 35.8], [-4.04, 10.46, 34.77], [-0.83, 10.46, 33.96], [-2.67, 12.12, 33.44], [0.56, 12.13, 32.64], [-3.09, 10.46, 31.59], [0.14, 10.46, 30.77], [-1.71, 12.1, 30.24], [1.47, 2.14, 29.52], [-2.23, 10.45, 28.37], [1.12, 3.79, 27.7], [-0.77, 12.09, 27.08], [4.79, 7.13, 39.03], [0.89, 5.47, 37.82], [-1.73, 13.79, 37.18], [2.37, 7.13, 36.69], [-0.4, 15.46, 35.8], [1.93, 5.47, 34.77], [-0.83, 13.79, 33.96], [3.31, 7.13, 33.44], [0.56, 15.46, 32.64], [2.88, 5.46, 31.6], [0.12, 13.8, 30.78], [4.24, 7.11, 30.23], [1.48, 5.44, 29.55], [3.74, 5.41, 28.41], [1.16, 6.96, 27.61], [-0.8, 15.39, 27.17], [-1.18, 2.14, 39.03], [0.89, 8.79, 37.82], [4.24, 8.8, 37.18], [2.37, 10.46, 36.69], [-0.4, 2.14, 35.8], [1.93, 8.8, 34.77], [5.14, 8.8, 33.96], [3.31, 10.46, 33.44], [0.56, 2.14, 32.64], [2.86, 8.79, 31.57], [0.1, 0.46, 30.77], [4.23, 10.45, 30.24], [1.51, 8.76, 29.41], [3.8, 8.78, 28.37], [1.17, 10.53, 27.63], [-0.86, 2.23, 27.12], [-1.18, 5.47, 39.03], [0.89, 12.12, 37.82], [-1.73, 3.81, 37.18], [-3.61, 5.47, 36.69], [-0.4, 5.47, 35.8], [1.93, 12.13, 34.77], [-0.83, 3.8, 33.96], [-2.67, 5.47, 33.44], [0.56, 5.47, 32.64], [2.87, 12.13, 31.58], [0.08, 3.8, 30.8], [-1.73, 5.51, 30.25], [1.5, 12.16, 29.47], [-2.18, 3.84, 28.46], [1.1, 13.79, 27.51], [-0.82, 5.46, 27.17]], "relaxed_positions_A": [[4.52, 7.03, 7.05], [-1.73, 10.26, 7.19], [-0.2, 12.65, 7.56], [-2.39, 12.27, 7.75], [0.15, 6.37, 8.11], [0.11, 10.57, 8.16], [-2.91, 8.3, 7.71], [-5.51, 8.57, 8.74], [2.16, 6.23, 8.7], [1.92, 2.89, 8.97], [-1.35, 11.45, 9.64], [-0.85, 14.65, 10.02], [-2.57, 8.58, 9.89], [-0.3, 8.35, 10.79], [-2.99, 10.58, 10.71], [3.04, 6.46, 10.65], [0.4, 4.25, 10.77], [2.68, 4.47, 11.4], [0.99, 2.2, 11.61], [1.3, 7.11, 11.81], [4.21, 7.12, 12.43], [-2.01, 10.54, 12.62], [-0.28, 12.77, 12.88], [-2.64, 12.5, 13.51], [0.0, 6.47, 13.52], [-0.0, 10.63, 13.52], [-3.34, 8.34, 13.53], [-5.69, 8.61, 14.16], [2.01, 6.38, 14.42], [1.76, 2.96, 14.61], [-1.23, 11.28, 15.23], [-0.98, 14.7, 15.43], [-2.71, 8.61, 15.69], [-0.35, 8.34, 16.32], [-2.99, 10.63, 16.33], [2.99, 6.47, 16.33], [0.35, 4.17, 16.34], [2.71, 4.45, 16.97], [0.98, 2.22, 17.23], [1.23, 7.12, 17.42], [4.21, 7.12, 18.04], [-2.01, 10.54, 18.24], [-0.28, 12.77, 18.5], [-2.64, 12.5, 19.13], [0.0, 6.47, 19.14], [-0.0, 10.63, 19.14], [-3.34, 8.34, 19.15], [-5.69, 8.61, 19.78], [2.01, 6.38, 20.04], [1.76, 2.96, 20.23], [-1.23, 11.28, 20.83], [-1.03, 14.76, 21.02], [-2.74, 8.6, 21.32], [-0.33, 8.34, 21.86], [-2.98, 10.62, 21.96], [2.95, 6.57, 21.98], [0.37, 4.18, 21.94], [2.71, 4.48, 22.45], [0.99, 2.21, 22.77], [1.05, 6.98, 22.86], [3.94, 6.64, 23.92], [-2.08, 10.63, 23.87], [-0.4, 12.83, 23.95], [-2.56, 12.78, 24.54], [0.29, 6.5, 24.78], [-0.07, 10.78, 24.63], [-2.92, 8.23, 25.15], [-5.16, 8.7, 25.42], [2.39, 5.3, 26.85], [-3.57, 10.56, 26.81], [-1.45, 7.03, 7.05], [4.24, 10.26, 7.19], [-0.2, 4.33, 7.56], [-2.39, 3.95, 7.75], [0.15, 14.69, 8.11], [0.11, 2.24, 8.16], [3.06, 8.3, 7.71], [0.47, 8.57, 8.74], [-3.81, 6.23, 8.7], [1.92, 11.21, 8.97], [-1.35, 3.12, 9.64], [-0.85, 6.32, 10.02], [3.4, 8.58, 9.89], [5.68, 8.35, 10.79], [2.98, 10.58, 10.71], [-2.94, 6.46, 10.65], [0.4, 12.58, 10.77], [2.68, 12.8, 11.4], [0.99, 10.52, 11.61], [-4.67, 7.11, 11.81], [-1.76, 7.12, 12.43], [3.97, 10.54, 12.62], [-0.28, 4.45, 12.88], [-2.64, 4.17, 13.51], [0.0, 14.79, 13.52], [-0.0, 2.31, 13.52], [2.64, 8.34, 13.53], [0.28, 8.61, 14.16], [-3.97, 6.38, 14.42], [1.76, 11.28, 14.61], [-1.23, 2.96, 15.23], [-0.98, 6.38, 15.43], [3.26, 8.61, 15.69], [5.62, 8.34, 16.32], [2.98, 10.63, 16.33], [-2.98, 6.47, 16.33], [0.35, 12.5, 16.34], [2.71, 12.77, 16.97], [0.98, 10.54, 17.23], [-4.74, 7.12, 17.42], [-1.76, 7.12, 18.04], [3.97, 10.54, 18.24], [-0.28, 4.45, 18.5], [-2.64, 4.17, 19.13], [0.0, 14.79, 19.14], [-0.0, 2.31, 19.14], [2.64, 8.34, 19.15], [0.28, 8.61, 19.78], [-3.97, 6.38, 20.04], [1.76, 11.28, 20.23], [-1.24, 2.94, 20.82], [-1.06, 6.43, 21.01], [3.24, 8.63, 21.3], [5.64, 8.37, 21.86], [2.97, 10.63, 21.98], [-3.02, 6.51, 22.0], [0.37, 12.55, 21.84], [2.71, 12.8, 22.57], [0.92, 10.59, 22.76], [-4.87, 7.04, 22.93], [-1.84, 6.52, 23.97], [4.08, 10.6, 23.76], [-0.07, 4.39, 24.16], [-2.45, 4.37, 24.66], [0.01, 14.92, 24.7], [0.01, 2.21, 24.65], [2.89, 8.53, 25.54], [-0.71, 8.87, 25.52], [1.73, 14.02, 25.72], [1.71, 10.55, 25.75], [-1.11, 8.79, 39.08], [-5.01, 7.12, 37.86], [-1.66, 7.12, 37.22], [-3.54, 8.78, 36.73], [-0.33, 8.79, 35.84], [-3.97, 7.12, 34.81], [-0.76, 7.12, 34.0], [-2.6, 8.78, 33.48], [0.63, 8.79, 32.68], [-3.05, 7.14, 31.59], [0.17, 7.12, 30.81], [-1.65, 8.8, 30.28], [-4.43, 7.16, 29.4], [-2.1, 7.16, 28.43], [-4.82, 8.92, 27.57], [-0.58, 8.75, 27.19], [-1.11, 12.12, 39.08], [0.96, 2.12, 37.86], [-1.66, 10.45, 37.22], [2.44, 3.79, 36.73], [-0.33, 12.11, 35.84], [-3.97, 10.45, 34.81], [-0.76, 10.45, 34.0], [-2.6, 12.11, 33.48], [0.63, 12.11, 32.68], [-3.02, 10.45, 31.62], [0.21, 10.44, 30.81], [-1.62, 12.1, 30.28], [1.53, 2.12, 29.55], [-2.16, 10.46, 28.43], [1.22, 3.76, 27.69], [-0.73, 12.08, 27.08], [4.86, 7.12, 39.08], [0.96, 5.45, 37.86], [-1.66, 13.78, 37.22], [2.44, 7.12, 36.73], [-0.33, 15.44, 35.84], [2.0, 5.45, 34.81], [-0.76, 13.78, 34.0], [3.38, 7.12, 33.48], [0.63, 15.44, 32.68], [2.95, 5.45, 31.62], [0.2, 13.79, 30.81], [4.31, 7.1, 30.27], [1.54, 5.42, 29.57], [3.8, 5.42, 28.43], [1.19, 6.92, 27.6], [-0.77, 15.41, 27.16], [-1.11, 2.13, 39.08], [0.96, 8.78, 37.86], [4.31, 8.79, 37.22], [2.44, 10.45, 36.73], [-0.33, 2.13, 35.84], [2.0, 8.78, 34.81], [5.21, 8.79, 34.0], [3.38, 10.45, 33.48], [0.63, 2.13, 32.68], [2.93, 8.77, 31.6], [0.17, 0.45, 30.81], [4.29, 10.43, 30.3], [1.57, 8.73, 29.44], [3.87, 8.79, 28.41], [1.2, 10.47, 27.66], [-0.78, 2.22, 27.13], [-1.11, 5.46, 39.08], [0.96, 12.11, 37.86], [-1.66, 3.79, 37.22], [-3.54, 5.45, 36.73], [-0.33, 5.46, 35.84], [2.0, 12.11, 34.81], [-0.76, 3.79, 34.0], [-2.6, 5.45, 33.48], [0.63, 5.46, 32.68], [2.93, 12.12, 31.61], [0.14, 3.79, 30.83], [-1.68, 5.48, 30.31], [1.56, 12.15, 29.46], [-2.08, 3.83, 28.49], [1.12, 13.78, 27.56], [-0.78, 5.42, 27.21]], "largest_force_eV_per_A": 0.031}, "notes_on_the_results": {"warnings": ["The joined cell has rearranged, moving an atom of O in BiInO₃ by 1.7 Å, and another search could end elsewhere.", "The crystals have begun to react or mix, and the values include that. These atoms have lost at least half of their shortest bonds to their own crystal, and are bonded to the other: 1 O of BiInO₃ (from In to Nb), 1 O of BiInO₃ (from Bi to Nb) and 1 Bi of BiInO₃ (from O to Nb).", "The comparison with measurements had no search of the whole zone, and took every spin–orbit shift from r²SCAN, so it doesn't test how the edges of BiInO₃ are found here."], "why_null": "Values of other_endings that aren't known to be sound are left out."}, "run_times": ["structure search with the learned potential PET-MAD and D3 (220 atoms): 490 s on 16 vCPUs (Intel Xeon).", "r²SCAN+rVV10 potentials and edges of a bulk crystal in our DFT code (20 atoms): 10 s on 16 vCPUs (AMD EPYC).", "HSE06 band edges of a bulk crystal in our DFT code (20 atoms): 13 s on 60 vCPUs (AMD EPYC).", "r²SCAN+rVV10 relaxation of a slab in our DFT code, 5 runs (80 to 220 atoms): 70 to 1,459 s each on 16 vCPUs (Intel Xeon).", "r²SCAN+rVV10 single point of a slab in our DFT code, 2 runs (220 atoms): 418 to 751 s each on 60 vCPUs (AMD EPYC, Intel Xeon).", "r²SCAN+rVV10 single point of a slab in our DFT code, 3 runs (80 to 140 atoms): 36 to 202 s each on 16 vCPUs (AMD EPYC, Intel Xeon).", "HSE06 band edges of BiInO₃, at listed points and over the zone, in our DFT code (20 atoms): 39 s on 16 vCPUs (Intel Xeon).", "HSE06 band edges of BiInO₃ over the zone, without and with spin–orbit coupling, each started from r²SCAN, in our DFT code (20 atoms): 426 s on 16 vCPUs (Intel Xeon)."]}